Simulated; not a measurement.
{"property": "local vibrational modes of a defect", "host": "silicon", "formula": "Si", "defect": "an interstitial Si", "symbol": "Si_i", "charge": "+2", "space_group_of_the_host": "Fd-3m", "series": ["Local modes of an interstitial atom in silicon", "Local modes of Si_i in silicon, by charge", "Local modes of Si_i(+2) across hosts"], "method": "Every value is calculated by DFT, and not measured, in the plane-wave PAW program VASP 6.6.1, and is in the meta-GGA r²SCAN unless it's under another method's name. The cell has 216 sites, on the lattice of r²SCAN in our DFT code, with one mean-value k-point, a cutoff of 500 eV and the PAW file Si. Its charge has a uniform background, and its forces no correction for that. Each run began with a rough one in PBEsol, from neutral atoms, whose mismatch in charge can set off a BRMIX warning there. The form and spin that it starts from were the lowest at this charge in HSE06, in a search of many sites, shapes and spins in our DFT code, on an earlier build, in which this charge is stable for some Fermi levels. That leaves out states whose carrier spreads into the host's bands. Such a search misses a lower form in about 4% of cases. r²SCAN relaxed that start, and moved the light atom (Si#1) by ±0.02 Å along three axes. The other force constants began as the perfect supercell's in r²SCAN, with guessed springs for new bonds. Those that a local mode needs were then calculated, by further moves along it, until at least 95% of it lay along calculated moves. That analysis is by our own code. To compare methods, r²SCAN, the screened hybrid HSE06 and the GGAs PBEsol and RPBE were each set to relax the defect in a cell of 64 sites with one k-point, and to move one light atom there along its stiffest axis. All keep that one lattice. Each method's own would change its values. There is no dispersion term, spin–orbit coupling, temperature or zero-point expansion of the lattice.", "lab_check": "For modes of heavier atoms, r²SCAN passed a check against 45 measured lines in semiconductors, with none in an oxide. It found no mode for one. Its harmonic values of the rest were 2.0% off on average and 9% at worst, and its changes between defects in one host were 8% off, with the right sign in 269 of the 270 that were over 3%. HSE06 was about 2% off, and PBEsol and RPBE 3 to 4% too low. Over both H and heavier atoms, 45 isotope shifts were 4.6% off. Most of the measured lines were read in abstracts, reviews and tables, and no mode in a gap of the host's bands was among them.", "known_error": "In four defects in silicon, a 2×2×2 k-mesh changed the local modes in this cell by at most 1.3%. But it changed the two of H beside Pt by 6% and 25%, and H beside Ag didn't converge on it, so a defect with a deep level and a soft bond can be much further off. Harder PAW files at 950 eV changed 115 defects' modes by 0.5% on average and 7% at most. Moving every atom changed three defects' by at most 0.2%. A mode near a band's edge can count as local in one cell and not in another, and one can be missed if it's weakly localised, above all in a gap, or if it lies mostly on a displaced neighbour. Under 1,000 cm⁻¹ HSE06's values, which come from its forces, are now and then rough. ", "definitions": "A local mode here lies outside the perfect crystal's phonon bands (over 1% above their top, or in a gap and 2.5% clear of them), and has at least 30% of its kinetic energy on the light atoms and their neighbours. The defect's other atoms may have modes of their own, which are given apart, and only where they were calculated and lie over 2% above the bands. The point group is that of the atoms within about 3 Å of the defect, to 0.05 Å. Modes that it makes degenerate are given as one, at their mean, since the cell's shape and its k-points can split them, and can lower the point group too. Wavenumbers are harmonic unless they're called anharmonic, and are for each element's commonest isotope. Whether a mode shows in infrared absorption or Raman scattering isn't calculated. A light atom's force constants and own wavenumbers are with every other atom held, along its three principal axes, and aren't lines of a spectrum. Its quartiles are those of the wavenumbers among which its kinetic energy along that axis is shared once all atoms move. Inside the host's bands these are rough, since they rest mostly on the perfect crystal's force constants, and are no sharp lines. A small v is a vacancy.", "structure_in_r²SCAN": {"shape": "One Si lies between the sites, with 10 Si at 2.46 to 2.78 Å.", "point_group": "Td", "atoms_Å": {"Si#1": "0.000 0.000 0.000", "Si#2": "1.417 -1.419 -1.418", "Si#3": "-1.421 1.419 -1.417", "Si#4": "1.416 1.419 1.420", "Si#5": "-1.423 -1.420 1.421", "Si#6": "2.774 0.000 0.001", "Si#7": "-0.001 0.002 -2.775", "Si#8": "-0.001 -2.776 0.002", "Si#9": "-0.002 0.000 2.776", "Si#10": "-0.003 2.776 0.001", "Si#11": "-2.778 0.002 0.001"}, "largest_force_left_eV/Å": 0.006}, "electrons_in_r²SCAN": {"net_spin_μB": 0, "least_gap_within_one_spin_at_the_k_point_eV": 1.01, "energies_of_other_net_spins_above_it_unrelaxed_with_64_sites_and_one_k_point_eV": {"2 μB": 1.23}}, "top_of_the_host's_phonon_bands_in_r²SCAN": "519 cm⁻¹, from the force constants of a perfect cell of 216 sites.", "local_modes": "In r²SCAN none was found about Si#1, whose motion is shared among the host's own modes, or only weakly localised.", "light_atoms_in_r²SCAN": [{"atom": "Si#1", "neighbours_Å": {"Si#2": 2.455, "Si#4": 2.457, "Si#3": 2.458, "Si#5": 2.462, "Si#6": 2.774, "Si#7": 2.775, "Si#8": 2.776, "Si#10": 2.776, "Si#9": 2.776, "Si#11": 2.778}, "principal_axes": [{"axis": "0.72 0.07 -0.69", "force_constant_eV/Å²": 6.02, "own_wavenumber_cm⁻¹": 242, "quartiles_cm⁻¹": [150, 190, 240]}, {"axis": "-0.23 -0.92 -0.33", "force_constant_eV/Å²": 6.0, "own_wavenumber_cm⁻¹": 242, "quartiles_cm⁻¹": [150, 190, 240]}, {"axis": "0.65 -0.39 0.65", "force_constant_eV/Å²": 5.98, "own_wavenumber_cm⁻¹": 241, "quartiles_cm⁻¹": [150, 190, 240]}]}], "own_wavenumber_of_Si#1_along_its_stiffest_axis": {"by_method_with_64_sites_and_one_k_point_cm⁻¹": {"r²SCAN": 241, "HSE06": 237, "PBEsol": 241, "RPBE": 244}, "methods'_range_as_%_of_their_mean": 2.9}, "bonds_by_method_with_64_sites_and_one_k_point_Å": {"mean from Si#1 to Si#2, Si#4, Si#3 and Si#5": {"r²SCAN": 2.455, "HSE06": 2.464, "PBEsol": 2.467, "RPBE": 2.467}}, "host_crystal": {"primitive_cell_Å": ["0.0000 2.7221 -2.7221", "-2.7221 -2.7221 0.0000", "0.0000 2.7221 2.7221"], "supercell_matrices": {"216 sites": [[-3, -6, -3], [-3, 0, 3], [-3, 0, -3]], "64 sites": [[-2, -4, -2], [-2, 0, 2], [-2, 0, -2]]}}, "run_times": ["r²SCAN relaxation, force constants and local modes, in VASP, in the main cell (217 atoms): 3,985 s on 32 vCPUs (AMD EPYC).", "r²SCAN relaxation and displacements, in VASP, in the small cell (65 atoms): 162 s on 16 vCPUs (Intel Xeon).", "HSE06 relaxation and displacements, in VASP, in the small cell (65 atoms): 435 s on 16 vCPUs (AMD EPYC).", "PBEsol relaxation and displacements, in VASP, in the small cell (65 atoms): 64 s on 16 vCPUs (AMD EPYC).", "RPBE relaxation and displacements, in VASP, in the small cell (65 atoms): 49 s on 16 vCPUs (AMD EPYC).", "r²SCAN single point at another spin, in VASP, in the small cell (65 atoms): 43 s on 16 vCPUs (Intel Xeon)."]}